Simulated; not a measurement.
{"material": "P2₁/c HfO₂(11-1) on P2₁/c La₂SiO₅(010)", "family": "junctions of semiconductors and insulators", "design": {"substrate": "La2SiO5", "film": "HfO2", "fit": 1}, "method": "One abrupt interface between two stoichiometric slabs in vacuum, at 0 K, with the film strained to the substrate. Indices are on the axes of each space group's standard setting. Each crystal was relaxed beforehand in r²SCAN+rVV10 in VASP. The learned potential PET-MAD ranked its faces and endings, and with D3 chose the arrangement, and but for magnetic metals and some other magnets set the film's thinning and inner displacements and each slab's far face, which DFT holds as they are. r²SCAN+rVV10 in our DFT code (PAW, 480 eV, dipole correction) relaxed up to 6 Å on each side of the interface, and the same atoms of each slab alone, for up to three pairs of endings. The values are those of the pair with the highest work of separation less the cost of its two cuts, which is the potential's less what the bare slabs gain in DFT. Band edges are those of the unstrained bulk crystals in HSE06, plus any spin–orbit shift from r²SCAN in VASP, lined up by the atoms' potentials in each slab's middle, and followed to the interface along any field there.", "check_against_measurements": {"summary": "The valence offsets were compared with published measurements on 103 pairs, whatever face was measured, and the conduction offsets on 40, many of them derived from measured gaps. They were 0.91 and 0.93 eV off (root mean square). Half of the valence offsets were within 0.38 eV, but 19 missed by over 1 eV, and the worst by 3.9 eV. Sorted afterwards, those with a face that is said to be made neutral by a partly filled plane, or with a warning of a field, did no better than predicting no change, and those with a gap of over 6 eV were about 1.2 eV off. The work and the dipole are unchecked. About a fifth of the library was added after this comparison: most of its magnets, ordered alloys and semimetals, every crystal of over 24 atoms, and those with Pr, Nd or a noble gas.", "properties": {"valence offset": {"bar": "missed, with a mean error in a change of 0.92 eV, against a bar of 0.35 and 1.76 for predicting no change", "least_change_taken_as_resolved": "0.95 eV"}, "conduction offset": {"bar": "missed, with a mean error in a change of 0.70 eV, against a bar of 0.35 and 1.42 for predicting no change", "least_change_taken_as_resolved": "0.95 eV"}}}, "warnings": ["Only those faces of La₂SiO₅ that have small cells were tried, so it may have one of lower energy.", "Nothing tests how far the two crystals would react in time, or whether this interface could be grown. Other faces, endings or oxygen contents can give very different values."], "substrate": {"formula": "La2SiO5", "space_group": "P2_1/c", "lattice_lengths_A": [9.279, 7.502, 7.012], "face": "(010)", "cells_in_the_ending": 1, "outer_planes_before_relaxing": "O, La₂O₂ at 0.8 Å, SiO at 1.3 Å, O at 1.6 Å", "on_the_relaxed_bare_face": "each element's outermost atom lies at a depth of 0.0 Å for O, 0.9 Å for La and 1.2 Å for Si", "hse06_gap_eV": 6.24, "r2scan_rvv10_gap_without_spin_orbit_coupling_eV": 5.07, "spin_orbit_coupling_included": true, "bare_ionisation_energy_eV": 6.88, "bare_electron_affinity_eV": 0.64}, "film": {"formula": "HfO2", "space_group": "P2_1/c", "lattice_lengths_A": [5.093, 5.17, 5.267], "face": "(11-1)", "cells_in_the_ending": 1, "outer_planes_before_relaxing": "O, O₂ at 0.5 Å, Hf₂O at 1.0 Å, Hf₂O at 1.4 Å", "on_the_relaxed_bare_face": "each element's outermost atom lies at a depth of 0.0 Å for O and 0.9 Å for Hf", "note": "The lattice lengths are the unstrained crystal's, and the bare levels the strained film's.", "hse06_gap_eV": 5.67, "r2scan_rvv10_gap_without_spin_orbit_coupling_eV": 4.57, "spin_orbit_coupling_included": true, "bare_ionisation_energy_eV": 8.12, "bare_electron_affinity_eV": 2.46}, "fit": "3 cells of HfO₂(11-1) on 2 of La₂SiO₅(010), with [1-10] along [001], in 123.3 Å² and 376 atoms; the film is strained by −1.4% and −4.4% in the plane and +2.2% along its normal", "values": {"valence_offset_eV": 0.18, "conduction_offset_eV": -0.4, "work_of_separation_J_per_m2": 1.11, "shortest_distance_across_A": 2.09, "interface_dipole_eV": 1.42, "alignment": "straddling (type I), with the lower conduction edge in HfO₂ and the higher valence edge in HfO₂"}, "standard_errors": {}, "definitions": {"valence_offset_eV": "The film's valence edge less the substrate's.", "conduction_offset_eV": "The film's conduction edge less the substrate's.", "work_of_separation_J_per_m2": "The energy to part the interface into two relaxed slabs, with the film still strained.", "shortest_distance_across_A": "The shortest distance between an atom of the substrate and one of the film.", "interface_dipole_eV": "How far joining raises the film's levels against the substrate's, from where a common vacuum level puts them."}, "search": ["the learned potential PET-MAD, with D3's dispersion, relaxed 32 placings, and has a work of separation of 1.16 J/m² for this one", "La₂SiO₅ ends, before relaxing and in one cell of its face, in O, La₂O₂ at 0.8 Å, SiO at 1.3 Å, O at 1.6 Å", "HfO₂ ends, before relaxing and in one cell of its face, in O, O₂ at 0.5 Å, Hf₂O at 1.0 Å, Hf₂O at 1.4 Å"], "other_endings": [], "bonding": "shortest distance across 2.09 Å (Hf–O, the film's atom first); contacts within 1.17 times their covalent radii and 0.7 Å of both atoms' shortest: Hf–O 3.2 per nm² at 2.09–2.25 Å, O–La 4.1 per nm² at 2.27–2.79 Å", "structure": {"cell_A": [[7.012, 0.0, 0.0], [1.088, 17.588, 0.0], [0.0, 0.0, 51.2]], "symbols": "O La O O La Si O O O O Si La O O La O O La O O La Si O O O O Si La O O La O O La O O La Si O O O O Si La O O La O O La O O La Si O O O O Si La O O La O O La O O La Si O O O O Si La O O La O O La O O La Si O O O O Si La O O La O O La O O La Si O O O O Si La O O La O O La O O La Si O O O O Si La O O La O O La O O La Si O O O O Si La O O La O O La O O La Si O O O O Si La O O La O O O O Hf O Hf Hf O Hf O O O O O O Hf O Hf Hf O Hf O O O O O O Hf O Hf Hf O Hf O O O O O O Hf O Hf Hf O Hf O O O O O O Hf O Hf Hf O Hf O O O O O O Hf O Hf Hf O Hf O O O O O O Hf O Hf Hf O Hf O O O O O O Hf O Hf Hf O Hf O O O O O O Hf O Hf Hf O Hf O O O O O O Hf O Hf Hf O Hf O O O O O O Hf O Hf Hf O Hf O O O O O O Hf O Hf Hf O Hf O O O O O O Hf O Hf Hf O Hf O O O O O O Hf O Hf Hf O Hf O O O O O O Hf O Hf Hf O Hf O O O O O O Hf O Hf Hf O Hf O O O O O O Hf O Hf Hf O Hf O O O O O O Hf O Hf Hf O Hf O O O", "substrate_atoms": 160, "positions_from_the_learned_potential_A": [[6.73, 3.74, 6.54], [0.92, 5.48, 7.59], [6.83, 1.08, 7.33], [1.03, 7.81, 7.34], [5.91, 8.63, 7.39], [6.63, 2.65, 7.7], [5.76, 6.3, 7.77], [3.27, 5.42, 8.13], [0.81, 3.13, 8.76], [5.29, 2.62, 8.7], [4.55, 6.11, 8.84], [5.16, 0.14, 9.02], [2.8, 0.94, 9.14], [4.35, 7.7, 9.26], [3.1, 3.39, 9.54], [4.91, 5.21, 10.14], [1.33, 5.25, 10.18], [6.54, 3.4, 10.9], [0.95, 7.77, 11.04], [6.35, 1.0, 11.06], [1.57, 0.08, 11.09], [1.12, 6.2, 11.46], [1.72, 2.57, 11.52], [4.19, 3.19, 11.78], [6.88, 5.59, 12.32], [2.35, 6.22, 12.57], [2.91, 2.63, 12.62], [2.44, 8.69, 12.97], [4.71, 7.8, 12.99], [3.11, 1.05, 13.03], [4.55, 5.37, 13.19], [2.68, 3.58, 13.89], [6.18, 3.58, 13.93], [1.04, 5.37, 14.63], [6.62, 1.05, 14.8], [1.2, 7.8, 14.84], [5.95, 8.69, 14.85], [6.42, 2.63, 15.2], [5.85, 6.22, 15.26], [3.38, 5.59, 15.51], [0.67, 3.2, 16.07], [5.21, 2.58, 16.32], [4.64, 6.17, 16.37], [5.11, 0.1, 16.72], [2.85, 0.99, 16.74], [4.44, 7.74, 16.78], [3.01, 3.42, 16.94], [4.88, 5.21, 17.64], [1.37, 5.21, 17.68], [6.52, 3.42, 18.39], [0.94, 7.74, 18.55], [6.35, 0.99, 18.59], [1.61, 0.1, 18.6], [1.13, 6.17, 18.96], [1.7, 2.58, 19.01], [4.18, 3.2, 19.26], [6.91, 5.48, 19.85], [2.34, 6.23, 20.05], [2.91, 2.62, 20.12], [2.44, 8.68, 20.49], [4.7, 7.76, 20.47], [3.09, 1.07, 20.58], [4.48, 5.39, 20.72], [2.7, 3.65, 21.31], [5.6, 3.36, 22.32], [0.95, 5.32, 22.22], [6.63, 0.87, 22.43], [1.16, 7.75, 22.35], [5.89, 8.67, 22.49], [6.59, 2.37, 23.17], [5.74, 6.18, 22.86], [3.22, 5.61, 22.84], [1.06, 3.0, 23.3], [5.83, 1.96, 24.56], [4.38, 6.25, 23.81], [6.26, 17.09, 24.28], [3.26, 0.87, 24.07], [4.18, 7.81, 24.06], [3.55, 3.1, 23.89], [4.36, 5.22, 25.05], [3.77, 12.53, 6.54], [4.97, 14.27, 7.59], [3.87, 9.87, 7.33], [5.08, 16.6, 7.34], [2.95, 17.43, 7.39], [3.67, 11.44, 7.7], [2.8, 15.09, 7.77], [7.32, 14.22, 8.13], [4.86, 11.93, 8.76], [2.33, 11.42, 8.7], [1.59, 14.9, 8.84], [2.2, 8.94, 9.02], [6.85, 9.73, 9.14], [1.39, 16.5, 9.26], [7.15, 12.19, 9.54], [1.95, 14.01, 10.14], [5.38, 14.05, 10.18], [3.57, 12.19, 10.9], [5.0, 16.56, 11.04], [3.38, 9.79, 11.06], [5.62, 8.87, 11.09], [5.17, 15.0, 11.46], [5.77, 11.36, 11.52], [1.23, 11.99, 11.78], [3.92, 14.38, 12.32], [6.4, 15.01, 12.57], [6.96, 11.42, 12.62], [6.49, 17.49, 12.97], [1.75, 16.59, 12.99], [7.16, 9.84, 13.03], [1.58, 14.17, 13.19], [6.73, 12.38, 13.89], [3.22, 12.38, 13.93], [5.09, 14.17, 14.63], [3.66, 9.84, 14.8], [5.25, 16.59, 14.84], [2.99, 17.49, 14.85], [3.46, 11.42, 15.2], [2.89, 15.01, 15.26], [7.42, 14.38, 15.51], [4.72, 12.0, 16.07], [2.25, 11.37, 16.32], [1.68, 14.96, 16.37], [2.15, 8.9, 16.72], [6.9, 9.79, 16.74], [1.48, 16.54, 16.78], [7.06, 12.22, 16.94], [1.92, 14.01, 17.64], [5.42, 14.01, 17.68], [3.55, 12.22, 18.39], [4.99, 16.54, 18.55], [3.39, 9.79, 18.59], [5.66, 8.9, 18.6], [5.18, 14.96, 18.96], [5.75, 11.37, 19.01], [1.22, 12.0, 19.26], [3.87, 14.48, 19.77], [6.42, 15.0, 20.03], [6.97, 11.43, 20.13], [6.5, 17.52, 20.54], [1.76, 16.58, 20.5], [7.15, 9.86, 20.56], [1.59, 14.23, 20.67], [6.78, 12.43, 21.38], [3.35, 12.42, 21.11], [5.03, 14.2, 21.96], [3.77, 9.99, 22.17], [5.17, 16.5, 22.21], [2.99, 17.47, 22.53], [3.48, 11.58, 22.48], [2.83, 14.87, 22.87], [7.3, 14.74, 23.18], [4.66, 12.27, 23.36], [2.08, 11.52, 23.29], [1.69, 14.88, 24.06], [2.17, 9.22, 23.98], [6.92, 9.99, 24.07], [1.79, 16.37, 24.75], [6.96, 12.19, 24.04], [1.63, 13.66, 25.12], [2.77, 12.25, 44.66], [0.9, 10.02, 44.26], [5.58, 12.75, 44.13], [3.64, 13.74, 43.75], [1.73, 14.48, 43.61], [6.15, 10.72, 43.46], [6.87, 13.99, 43.14], [4.18, 10.17, 43.66], [2.37, 11.01, 43.18], [7.57, 12.09, 42.64], [5.07, 14.74, 42.41], [3.31, 12.6, 42.12], [6.2, 10.37, 41.46], [7.24, 14.13, 41.08], [2.01, 10.87, 40.83], [7.21, 11.99, 40.52], [5.35, 12.73, 40.35], [5.35, 14.83, 40.26], [3.42, 12.26, 40.07], [3.43, 14.37, 39.97], [1.57, 15.06, 39.76], [4.09, 10.35, 39.47], [1.55, 12.92, 39.22], [6.76, 10.87, 38.88], [5.61, 14.42, 38.21], [3.81, 12.36, 37.86], [1.28, 14.93, 37.61], [3.79, 10.23, 37.31], [1.92, 10.93, 37.18], [1.96, 13.02, 37.03], [7.01, 10.49, 36.85], [7.05, 12.58, 36.7], [5.18, 13.28, 36.57], [3.37, 14.44, 36.27], [5.16, 11.15, 36.02], [6.06, 14.95, 35.67], [2.21, 12.64, 35.0], [7.42, 10.58, 34.66], [4.89, 13.16, 34.4], [3.08, 14.32, 34.1], [1.21, 15.02, 33.97], [5.57, 11.25, 33.82], [6.31, 14.57, 33.64], [3.65, 10.8, 33.5], [1.78, 11.5, 33.36], [6.98, 12.66, 33.06], [1.76, 9.37, 32.81], [2.66, 13.17, 32.46], [5.82, 10.87, 31.8], [6.75, 14.66, 31.43], [1.47, 11.4, 31.19], [6.7, 12.57, 30.89], [4.82, 13.22, 30.77], [2.14, 9.48, 30.68], [2.89, 12.8, 30.41], [2.96, 14.88, 30.27], [5.37, 9.74, 30.2], [3.56, 10.89, 29.86], [1.03, 13.47, 29.52], [6.32, 11.4, 29.2], [5.19, 14.84, 28.61], [3.24, 12.84, 28.22], [5.02, 9.59, 28.07], [3.25, 10.75, 27.66], [1.41, 11.46, 27.16], [1.48, 13.6, 27.29], [6.47, 10.92, 27.27], [6.61, 13.0, 26.71], [4.73, 13.84, 26.97], [2.98, 14.94, 26.8], [4.68, 11.63, 26.47], [2.75, 9.46, 26.13], [4.39, 0.52, 44.66], [3.6, 15.88, 44.26], [0.18, 1.03, 44.13], [5.26, 2.01, 43.75], [3.34, 2.75, 43.61], [1.84, 16.58, 43.46], [1.47, 2.27, 43.14], [6.88, 16.04, 43.66], [5.07, 16.87, 43.18], [2.17, 0.37, 42.64], [6.68, 3.02, 42.41], [4.92, 0.87, 42.12], [1.89, 16.24, 41.46], [1.85, 2.4, 41.08], [4.71, 16.74, 40.83], [1.81, 0.26, 40.52], [6.96, 1.0, 40.35], [6.97, 3.1, 40.26], [5.03, 0.53, 40.07], [5.04, 2.64, 39.97], [3.19, 3.33, 39.76], [6.79, 16.21, 39.47], [3.16, 1.2, 39.22], [2.45, 16.73, 38.88], [0.21, 2.7, 38.21], [5.43, 0.64, 37.86], [2.9, 3.21, 37.61], [6.49, 16.09, 37.31], [4.62, 16.8, 37.18], [3.57, 1.3, 37.03], [2.7, 16.35, 36.85], [1.65, 0.85, 36.7], [6.8, 1.55, 36.57], [4.99, 2.71, 36.27], [7.86, 17.01, 36.02], [0.66, 3.23, 35.67], [3.82, 0.92, 35.0], [3.11, 16.45, 34.66], [6.51, 1.43, 34.4], [4.7, 2.59, 34.1], [2.83, 3.29, 33.97], [1.26, 17.11, 33.82], [0.91, 2.85, 33.64], [6.35, 16.66, 33.5], [4.48, 17.36, 33.36], [1.59, 0.94, 33.06], [4.46, 15.23, 32.81], [4.27, 1.45, 32.46], [1.51, 16.73, 31.8], [1.31, 2.92, 31.43], [4.18, 17.24, 31.18], [1.27, 0.79, 30.88], [6.42, 1.49, 30.75], [4.87, 15.32, 30.65], [4.51, 1.07, 30.42], [4.53, 3.15, 30.3], [1.1, 15.61, 30.07], [6.26, 16.72, 29.83], [2.61, 1.75, 29.58], [1.99, 17.25, 29.14], [6.65, 3.17, 28.53], [4.81, 1.15, 28.27], [7.74, 15.46, 27.88], [5.91, 16.63, 27.7], [4.09, 17.35, 27.18], [2.95, 1.82, 27.54], [2.11, 16.83, 26.96], [1.15, 1.36, 26.75], [6.23, 2.19, 26.73], [4.18, 3.0, 26.43], [6.1, 0.02, 26.45], [5.55, 15.42, 25.98], [7.09, 6.39, 44.66], [5.22, 4.15, 44.26], [2.88, 6.89, 44.13], [0.95, 7.87, 43.75], [6.04, 8.61, 43.61], [3.45, 4.85, 43.46], [4.17, 8.13, 43.14], [1.48, 4.31, 43.66], [6.68, 5.14, 43.18], [4.87, 6.23, 42.64], [2.37, 8.88, 42.41], [0.61, 6.73, 42.12], [3.5, 4.51, 41.46], [4.55, 8.26, 41.08], [6.32, 5.01, 40.83], [4.51, 6.12, 40.52], [2.65, 6.87, 40.35], [2.65, 8.96, 40.26], [0.72, 6.4, 40.07], [0.73, 8.5, 39.97], [5.89, 9.19, 39.76], [1.39, 4.49, 39.47], [5.86, 7.06, 39.22], [4.06, 5.0, 38.88], [2.91, 8.56, 38.21], [1.11, 6.5, 37.86], [5.6, 9.07, 37.61], [1.09, 4.37, 37.31], [6.23, 5.07, 37.18], [6.27, 7.16, 37.03], [4.31, 4.62, 36.85], [4.35, 6.71, 36.7], [2.48, 7.42, 36.57], [0.67, 8.58, 36.27], [2.46, 5.28, 36.02], [3.36, 9.09, 35.67], [6.52, 6.78, 35.0], [4.72, 4.72, 34.66], [2.19, 7.29, 34.4], [7.4, 8.45, 34.1], [5.53, 9.16, 33.97], [2.87, 5.38, 33.82], [3.61, 8.71, 33.64], [0.95, 4.94, 33.5], [6.1, 5.64, 33.36], [4.28, 6.8, 33.06], [6.07, 3.51, 32.81], [6.97, 7.31, 32.46], [3.12, 5.0, 31.8], [4.02, 8.81, 31.46], [5.79, 5.5, 31.2], [3.97, 6.65, 30.9], [2.11, 7.38, 30.83], [6.46, 3.58, 30.58], [7.23, 6.89, 30.48], [7.24, 9.02, 30.3], [2.67, 3.9, 30.14], [0.85, 4.97, 29.87], [5.35, 7.6, 29.65], [3.55, 5.56, 29.22], [2.4, 9.08, 28.68], [0.56, 6.98, 28.38], [2.36, 3.77, 28.0], [0.54, 4.85, 27.62], [5.69, 5.62, 27.46], [5.72, 7.68, 27.63], [3.76, 5.14, 27.06], [3.89, 7.25, 27.02], [1.96, 7.9, 27.16], [7.09, 8.89, 26.68], [1.9, 5.92, 26.44], [7.13, 3.79, 26.04]], "relaxed_positions_A": [[6.73, 3.74, 6.54], [0.92, 5.48, 7.59], [6.83, 1.08, 7.33], [1.03, 7.81, 7.34], [5.91, 8.63, 7.39], [6.63, 2.65, 7.7], [5.76, 6.3, 7.77], [3.27, 5.42, 8.13], [0.81, 3.13, 8.76], [5.29, 2.62, 8.7], [4.55, 6.11, 8.84], [5.16, 0.14, 9.02], [2.8, 0.94, 9.14], [4.35, 7.7, 9.26], [3.1, 3.39, 9.54], [4.91, 5.21, 10.14], [1.33, 5.25, 10.18], [6.54, 3.4, 10.9], [0.95, 7.77, 11.04], [6.35, 1.0, 11.06], [1.57, 0.08, 11.09], [1.12, 6.2, 11.46], [1.72, 2.57, 11.52], [4.19, 3.19, 11.78], [6.88, 5.59, 12.32], [2.35, 6.22, 12.57], [2.91, 2.63, 12.62], [2.44, 8.69, 12.97], [4.71, 7.8, 12.99], [3.11, 1.05, 13.03], [4.55, 5.37, 13.19], [2.68, 3.58, 13.89], [6.18, 3.58, 13.93], [1.04, 5.37, 14.63], [6.62, 1.05, 14.8], [1.2, 7.8, 14.84], [5.95, 8.69, 14.85], [6.42, 2.63, 15.2], [5.85, 6.22, 15.26], [3.38, 5.59, 15.51], [0.67, 3.2, 16.07], [5.21, 2.58, 16.32], [4.64, 6.17, 16.37], [5.11, 0.1, 16.72], [2.85, 0.99, 16.74], [4.44, 7.74, 16.78], [3.01, 3.42, 16.94], [4.88, 5.21, 17.64], [1.37, 5.21, 17.68], [6.52, 3.42, 18.39], [0.94, 7.74, 18.55], [6.35, 0.99, 18.59], [1.61, 0.1, 18.6], [1.13, 6.17, 18.96], [1.7, 2.58, 19.01], [4.18, 3.2, 19.26], [6.92, 5.47, 19.86], [2.33, 6.24, 20.07], [2.91, 2.62, 20.12], [2.44, 8.69, 20.48], [4.7, 7.77, 20.48], [3.09, 1.07, 20.6], [4.48, 5.39, 20.71], [2.7, 3.65, 21.32], [5.59, 3.35, 22.33], [0.96, 5.32, 22.2], [6.62, 0.86, 22.44], [1.16, 7.75, 22.38], [5.89, 8.66, 22.49], [6.59, 2.36, 23.17], [5.74, 6.18, 22.86], [3.22, 5.6, 22.86], [1.06, 3.0, 23.31], [5.83, 1.96, 24.58], [4.38, 6.24, 23.82], [6.26, 17.09, 24.28], [3.27, 0.87, 24.08], [4.17, 7.81, 24.08], [3.55, 3.1, 23.87], [4.37, 5.22, 25.07], [3.77, 12.53, 6.54], [4.97, 14.27, 7.59], [3.87, 9.87, 7.33], [5.08, 16.6, 7.34], [2.95, 17.43, 7.39], [3.67, 11.44, 7.7], [2.8, 15.09, 7.77], [7.32, 14.22, 8.13], [4.86, 11.93, 8.76], [2.33, 11.42, 8.7], [1.59, 14.9, 8.84], [2.2, 8.94, 9.02], [6.85, 9.73, 9.14], [1.39, 16.5, 9.26], [7.15, 12.19, 9.54], [1.95, 14.01, 10.14], [5.38, 14.05, 10.18], [3.57, 12.19, 10.9], [5.0, 16.56, 11.04], [3.38, 9.79, 11.06], [5.62, 8.87, 11.09], [5.17, 15.0, 11.46], [5.77, 11.36, 11.52], [1.23, 11.99, 11.78], [3.92, 14.38, 12.32], [6.4, 15.01, 12.57], [6.96, 11.42, 12.62], [6.49, 17.49, 12.97], [1.75, 16.59, 12.99], [7.16, 9.84, 13.03], [1.58, 14.17, 13.19], [6.73, 12.38, 13.89], [3.22, 12.38, 13.93], [5.09, 14.17, 14.63], [3.66, 9.84, 14.8], [5.25, 16.59, 14.84], [2.99, 17.49, 14.85], [3.46, 11.42, 15.2], [2.89, 15.01, 15.26], [7.42, 14.38, 15.51], [4.72, 12.0, 16.07], [2.25, 11.37, 16.32], [1.68, 14.96, 16.37], [2.15, 8.9, 16.72], [6.9, 9.79, 16.74], [1.48, 16.54, 16.78], [7.06, 12.22, 16.94], [1.92, 14.01, 17.64], [5.42, 14.01, 17.68], [3.55, 12.22, 18.39], [4.99, 16.54, 18.55], [3.39, 9.79, 18.59], [5.66, 8.9, 18.6], [5.18, 14.96, 18.96], [5.75, 11.37, 19.01], [1.22, 12.0, 19.26], [3.87, 14.48, 19.77], [6.41, 15.01, 20.04], [6.97, 11.43, 20.13], [6.49, 17.52, 20.52], [1.75, 16.59, 20.51], [7.15, 9.86, 20.58], [1.59, 14.22, 20.66], [6.79, 12.44, 21.39], [3.35, 12.42, 21.12], [5.02, 14.2, 21.95], [3.77, 9.98, 22.18], [5.16, 16.5, 22.23], [2.99, 17.46, 22.53], [3.48, 11.58, 22.49], [2.82, 14.88, 22.87], [7.28, 14.74, 23.21], [4.66, 12.28, 23.37], [2.09, 11.51, 23.31], [1.69, 14.88, 24.06], [2.16, 9.22, 23.99], [6.92, 9.99, 24.11], [1.78, 16.36, 24.77], [6.97, 12.19, 24.03], [1.65, 13.66, 25.14], [2.76, 12.25, 44.67], [0.89, 10.02, 44.27], [5.56, 12.75, 44.14], [3.63, 13.74, 43.76], [1.71, 14.48, 43.62], [6.13, 10.71, 43.47], [6.85, 13.99, 43.15], [4.16, 10.17, 43.67], [2.35, 11.01, 43.19], [7.55, 12.09, 42.65], [5.05, 14.74, 42.42], [3.29, 12.59, 42.13], [6.18, 10.37, 41.46], [7.23, 14.13, 41.08], [1.99, 10.87, 40.84], [7.19, 11.98, 40.53], [5.33, 12.73, 40.36], [5.34, 14.82, 40.26], [3.4, 12.26, 40.08], [3.41, 14.37, 39.97], [1.55, 15.06, 39.77], [4.07, 10.35, 39.48], [1.53, 12.92, 39.23], [6.74, 10.86, 38.88], [5.59, 14.42, 38.22], [3.79, 12.36, 37.87], [1.26, 14.93, 37.62], [3.77, 10.23, 37.32], [1.9, 10.93, 37.19], [1.94, 13.02, 37.04], [6.99, 10.48, 36.86], [7.03, 12.58, 36.71], [5.17, 13.28, 36.58], [3.36, 14.44, 36.27], [5.14, 11.15, 36.02], [6.04, 14.95, 35.68], [2.19, 12.64, 35.01], [7.4, 10.58, 34.66], [4.87, 13.16, 34.41], [3.07, 14.32, 34.11], [1.2, 15.02, 33.98], [5.55, 11.24, 33.83], [6.29, 14.57, 33.65], [3.63, 10.8, 33.5], [1.76, 11.5, 33.37], [6.97, 12.66, 33.07], [1.74, 9.37, 32.82], [2.64, 13.17, 32.47], [5.8, 10.87, 31.8], [6.74, 14.66, 31.44], [1.45, 11.4, 31.2], [6.69, 12.57, 30.89], [4.8, 13.22, 30.8], [2.13, 9.48, 30.69], [2.88, 12.8, 30.41], [2.95, 14.88, 30.26], [5.37, 9.73, 30.21], [3.55, 10.89, 29.88], [1.02, 13.47, 29.53], [6.3, 11.41, 29.21], [5.21, 14.81, 28.63], [3.25, 12.84, 28.24], [5.04, 9.58, 28.09], [3.26, 10.74, 27.67], [1.41, 11.45, 27.24], [1.48, 13.59, 27.29], [6.47, 10.9, 27.27], [6.62, 12.98, 26.69], [4.73, 13.83, 26.99], [2.99, 14.94, 26.83], [4.68, 11.62, 26.49], [2.74, 9.46, 26.17], [4.37, 0.52, 44.67], [3.59, 15.88, 44.27], [0.16, 1.02, 44.14], [5.24, 2.01, 43.76], [3.33, 2.75, 43.62], [1.82, 16.58, 43.47], [1.45, 2.27, 43.15], [6.86, 16.04, 43.67], [5.05, 16.87, 43.19], [2.15, 0.37, 42.65], [6.66, 3.02, 42.42], [4.9, 0.87, 42.13], [1.87, 16.24, 41.46], [1.83, 2.4, 41.08], [4.69, 16.73, 40.84], [1.79, 0.26, 40.53], [6.94, 1.0, 40.36], [6.95, 3.1, 40.26], [5.01, 0.53, 40.08], [5.02, 2.64, 39.97], [3.17, 3.33, 39.77], [6.77, 16.21, 39.48], [3.14, 1.2, 39.23], [2.43, 16.73, 38.88], [0.19, 2.7, 38.22], [5.41, 0.64, 37.87], [2.88, 3.21, 37.62], [6.47, 16.09, 37.32], [4.6, 16.79, 37.19], [3.55, 1.3, 37.04], [2.68, 16.35, 36.86], [1.64, 0.85, 36.71], [6.78, 1.55, 36.58], [4.97, 2.71, 36.27], [7.84, 17.01, 36.02], [0.64, 3.22, 35.68], [3.8, 0.92, 35.01], [3.09, 16.45, 34.66], [6.49, 1.43, 34.41], [4.68, 2.59, 34.11], [2.81, 3.29, 33.98], [1.24, 17.11, 33.83], [0.89, 2.84, 33.65], [6.33, 16.66, 33.5], [4.46, 17.36, 33.37], [1.57, 0.93, 33.07], [4.44, 15.23, 32.82], [4.25, 1.45, 32.47], [1.49, 16.73, 31.8], [1.3, 2.92, 31.45], [4.17, 17.24, 31.19], [1.25, 0.79, 30.88], [6.4, 1.49, 30.79], [4.86, 15.32, 30.66], [4.5, 1.07, 30.42], [4.52, 3.15, 30.29], [1.09, 15.61, 30.08], [6.24, 16.71, 29.84], [2.59, 1.74, 29.59], [1.96, 17.26, 29.16], [6.67, 3.14, 28.56], [4.8, 1.15, 28.29], [7.75, 15.46, 27.89], [5.91, 16.63, 27.7], [4.07, 17.34, 27.24], [2.93, 1.81, 27.55], [2.11, 16.83, 26.95], [1.16, 1.35, 26.73], [6.23, 2.18, 26.73], [4.18, 2.99, 26.45], [6.09, 0.02, 26.47], [5.55, 15.43, 26.01], [7.07, 6.39, 44.67], [5.2, 4.15, 44.27], [2.86, 6.89, 44.14], [0.93, 7.87, 43.76], [6.02, 8.61, 43.62], [3.43, 4.85, 43.47], [4.15, 8.13, 43.15], [1.46, 4.31, 43.67], [6.66, 5.14, 43.19], [4.85, 6.23, 42.65], [2.35, 8.88, 42.42], [0.59, 6.73, 42.13], [3.48, 4.51, 41.46], [4.53, 8.26, 41.08], [6.3, 5.01, 40.84], [4.49, 6.12, 40.53], [2.63, 6.87, 40.36], [2.64, 8.96, 40.26], [0.7, 6.4, 40.08], [0.71, 8.5, 39.97], [5.87, 9.19, 39.77], [1.37, 4.49, 39.48], [5.84, 7.06, 39.23], [4.04, 5.0, 38.88], [2.89, 8.56, 38.22], [1.09, 6.5, 37.87], [5.58, 9.07, 37.62], [1.07, 4.37, 37.32], [6.21, 5.07, 37.19], [6.25, 7.16, 37.04], [4.29, 4.62, 36.86], [4.34, 6.71, 36.71], [2.47, 7.42, 36.58], [0.66, 8.57, 36.27], [2.44, 5.28, 36.02], [3.34, 9.09, 35.68], [6.5, 6.78, 35.01], [4.7, 4.72, 34.66], [2.17, 7.29, 34.41], [7.38, 8.45, 34.11], [5.51, 9.15, 33.98], [2.85, 5.38, 33.83], [3.59, 8.71, 33.65], [0.93, 4.94, 33.5], [6.08, 5.64, 33.37], [4.27, 6.8, 33.07], [6.05, 3.51, 32.82], [6.95, 7.31, 32.47], [3.1, 5.0, 31.8], [4.01, 8.81, 31.48], [5.77, 5.5, 31.21], [3.95, 6.65, 30.9], [2.09, 7.37, 30.88], [6.45, 3.58, 30.59], [7.22, 6.88, 30.48], [7.24, 9.02, 30.29], [2.66, 3.9, 30.15], [0.84, 4.97, 29.89], [5.34, 7.6, 29.67], [3.53, 5.58, 29.23], [2.45, 9.03, 28.72], [0.56, 6.97, 28.4], [2.36, 3.77, 28.01], [0.54, 4.84, 27.64], [5.68, 5.6, 27.52], [5.72, 7.67, 27.65], [3.76, 5.13, 27.06], [3.9, 7.24, 27.02], [1.97, 7.89, 27.19], [7.1, 8.88, 26.71], [1.9, 5.91, 26.46], [7.11, 3.8, 26.06]], "largest_force_eV_per_A": 0.062}, "notes_on_the_results": {"warnings": ["In the slab of HfO₂, the elements' potentials have shifted from the bulk's by amounts that differ by 0.35 eV, and their mean places its edges."]}, "run_times": ["structure search with the learned potential PET-MAD and D3 (376 atoms): 898 s on 16 vCPUs (AMD EPYC).", "r²SCAN+rVV10 potentials and edges of a bulk crystal in our DFT code, 2 runs (12 to 32 atoms): 13 to 19 s each on 16 vCPUs (AMD EPYC, Intel Xeon).", "HSE06 band edges of a bulk crystal in our DFT code (32 atoms): 12 s on 60 vCPUs (AMD EPYC).", "HSE06 band edges of a bulk crystal in our DFT code (12 atoms): 9 s on 16 vCPUs (AMD EPYC).", "r²SCAN+rVV10 relaxation of a slab in our DFT code, 3 runs (160 to 376 atoms): 136 to 2,232 s each on 16 vCPUs (AMD EPYC).", "r²SCAN+rVV10 single point of a slab in our DFT code (376 atoms): 521 s on 60 vCPUs (AMD EPYC).", "r²SCAN+rVV10 single point of a slab in our DFT code, 2 runs (160 to 216 atoms): 198 to 594 s each on 16 vCPUs (AMD EPYC)."]}